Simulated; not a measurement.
{"property": "local vibrational modes of a defect", "host": "rhombohedral LaAlO₃", "formula": "LaAlO3", "defect": "N on a site of O paired with N on a site of O", "symbol": "N_O–N_O", "charge": "+1", "space_group_of_the_host": "R-3c", "series": ["Local modes of N on a site of O paired with another defect, in rhombohedral LaAlO₃", "Local modes of N_O–N_O in rhombohedral LaAlO₃, by charge", "Local modes of N_O–N_O(+1) across hosts"], "method": "Every value is calculated by DFT, and not measured, in the plane-wave PAW program VASP 6.6.1, and is in the meta-GGA r²SCAN unless it's under another method's name. The cell has 80 sites, on the lattice of r²SCAN in our DFT code, with one mean-value k-point, a cutoff of 500 eV and the PAW files Al, La_GW, N_GW_new and O_GW_new. Its charge has a uniform background, and its forces no correction for that. Each run began with a rough one in PBEsol, from neutral atoms, whose mismatch in charge can set off a BRMIX warning there. The form and spin that it starts from were the lowest at this charge in HSE06, in a search of many sites, shapes and spins in our DFT code, on an earlier build, in which this charge is stable for some Fermi levels. That leaves out states whose carrier spreads into the host's bands. Such a search misses a lower form in about 4% of cases. r²SCAN relaxed that start, and moved each light atom (N#2 and N#1) by ±0.02 Å along three axes. The other force constants began as the perfect supercell's in r²SCAN, with guessed springs for new bonds. Those that a local mode needs were then calculated, by further moves along it, until at least 95% of it lay along calculated moves. That analysis is by our own code. To compare methods, the screened hybrid HSE06 and the GGAs PBEsol and RPBE were each set to relax the defect in that cell, and to move it there along the highest of those modes, up to three (only the highest of a degenerate set), allowing for a small change in their shape. All keep that one lattice. Each method's own would change its values. There is no dispersion term, spin–orbit coupling, temperature or zero-point expansion of the lattice.", "lab_check": "For modes of heavier atoms, r²SCAN passed a check against 45 measured lines in semiconductors, with none in an oxide. It found no mode for one. Its harmonic values of the rest were 2.0% off on average and 9% at worst, and its changes between defects in one host were 8% off, with the right sign in 269 of the 270 that were over 3%. HSE06 was about 2% off, and PBEsol and RPBE 3 to 4% too low. Over both H and heavier atoms, 45 isotope shifts were 4.6% off. Most of the measured lines were read in abstracts, reviews and tables, and no mode in a gap of the host's bands was among them.", "known_error": "In 95 defects in oxides, nitrides and other crystals with wide gaps, a cell of about twice this size changed local modes by 0.5% on average and 2.6% at most, but for one that relaxed otherwise. A 2×2×2 k-mesh changed those of about 120 defects by 0.2% on average and 3% at most. Harder PAW files at 950 eV changed 115 defects' modes by 0.5% on average and 7% at most. Moving every atom changed three defects' by at most 0.2%. A mode near a band's edge can count as local in one cell and not in another, and one can be missed if it's weakly localised, above all in a gap, or if it lies mostly on a displaced neighbour. Under 1,000 cm⁻¹ HSE06's values, which come from its forces, are now and then rough. ", "definitions": "A local mode here lies outside the perfect crystal's phonon bands (over 1% above their top, or in a gap and 2.5% clear of them), and has at least 30% of its kinetic energy on the light atoms and their neighbours. The defect's other atoms may have modes of their own, which are given apart, and only where they were calculated and lie over 2% above the bands. The point group is that of the atoms within about 3 Å of the defect, to 0.05 Å. Modes that it makes degenerate are given as one, at their mean, since the cell's shape and its k-points can split them, and can lower the point group too. Wavenumbers are harmonic unless they're called anharmonic, and are for each element's commonest isotope. Whether a mode shows in infrared absorption or Raman scattering isn't calculated. A light atom's force constants and own wavenumbers are with every other atom held, along its three principal axes, and aren't lines of a spectrum. Its quartiles are those of the wavenumbers among which its kinetic energy along that axis is shared once all atoms move. Inside the host's bands these are rough, since they rest mostly on the perfect crystal's force constants, and are no sharp lines. A small v is a vacancy.", "structure_in_r²SCAN": {"shape": "One N lies on a 6-fold site of O, with 1 N at 1.41 Å, 2 Al at 1.96 to 2.04 Å and 4 La at 2.74 to 2.79 Å. One N lies between the sites, with 1 N at 1.41 Å, 1 Al at 1.85 Å and 2 La at 2.36 to 2.39 Å. A 6-fold site of O is empty, 2.44 Å from the N and 1.06 Å from the N. Those two atoms are 1.41 Å apart.", "point_group": "C1", "atoms_Å": {"N#1": "0.000 0.000 0.000", "N#2": "-0.238 -0.790 1.141", "Al#3": "1.593 -0.684 0.922", "Al#4": "-1.418 0.835 -1.205", "La#5": "-1.499 0.979 2.072", "La#6": "-1.477 -2.306 -0.237", "La#7": "1.356 2.413 -0.118", "La#8": "1.356 -0.727 -2.332"}, "largest_force_left_eV/Å": 0.009}, "electrons_in_r²SCAN": {"net_spin_μB": 1, "moments_in_the_atoms'_spheres_μB": {"N#1": 0.26, "N#2": 0.32}, "least_gap_within_one_spin_at_the_k_point_eV": 1.1, "energies_of_other_net_spins_above_it_unrelaxed_eV": {"3 μB": 3.67}}, "top_of_the_host's_phonon_bands_in_r²SCAN": "767 cm⁻¹, from the force constants of a perfect cell of 160 sites. Those lack the long-range field of the longest longitudinal optical waves, which may lie higher, or in a gap. Without that field a gap among the optical bands can also close, and a mode in it then isn't listed.", "local_modes": [{"r²SCAN_wavenumber_cm⁻¹": 1033, "degeneracy": 1, "lies": "35% above the host's phonon bands", "motion": "It mainly stretches N#2–N#1.", "shares_of_its_kinetic_energy": {"N#1": 0.51, "N#2": 0.47, "Al#3": 0.02}, "moves_for_a_longest_of_1": {"N#1": "0.04 0.57 -0.82", "N#2": "-0.36 -0.50 0.74", "Al#3": "0.16 -0.01 0.01"}, "changes_of_bonds_with_those_moves": {"N#1–N#2": 1.93, "N#2–Al#3": 0.62, "N#2–La#5": -0.11, "N#1–Al#3": 0.69, "N#1–Al#4": -0.7, "N#1–La#5": 0.44, "N#1–La#6": 0.43, "N#1–La#7": -0.55, "N#1–La#8": -0.56}, "direction_of_N#1's_move": "35° from the c axis", "isotopes_in_r²SCAN": [{"change": "¹⁵N in place of ¹⁴N at N#2 and N#1", "wavenumber_cm⁻¹": 999, "shift_cm⁻¹": -33.8}], "by_method_cm⁻¹": {"r²SCAN": 1033, "HSE06": 1107, "PBEsol": 1038, "RPBE": 998}, "methods'_range_as_%_of_their_mean": 10.4}], "modes_above_the_bands_on_the_defect's_other_atoms": [{"r²SCAN_wavenumber_cm⁻¹": 846, "atom_with_the_largest_share": "O (60%), 2.9 Å from the nearest light atom, with Al at 1.78 Å, Al at 1.85 Å, La at 2.52 Å, La at 2.62 Å and La at 2.81 Å"}], "light_atoms_in_r²SCAN": [{"atom": "N#2", "neighbours_Å": {"N#1": 1.408, "Al#3": 1.846, "La#5": 2.363, "La#6": 2.394}, "principal_axes": [{"axis": "-0.61 -0.43 0.66", "force_constant_eV/Å²": 29.2, "own_wavenumber_cm⁻¹": 754, "quartiles_cm⁻¹": [260, 730, 1030]}, {"axis": "-0.78 0.45 -0.43", "force_constant_eV/Å²": 18.2, "own_wavenumber_cm⁻¹": 594, "quartiles_cm⁻¹": [340, 610, 730]}, {"axis": "0.12 0.78 0.61", "force_constant_eV/Å²": 13.3, "own_wavenumber_cm⁻¹": 508, "quartiles_cm⁻¹": [480, 500, 570]}]}, {"atom": "N#1", "neighbours_Å": {"N#2": 1.408, "Al#3": 1.963, "Al#4": 2.04, "La#5": 2.738, "La#6": 2.748, "La#7": 2.771, "La#8": 2.794}, "principal_axes": [{"axis": "0.06 -0.57 0.82", "force_constant_eV/Å²": 31.2, "own_wavenumber_cm⁻¹": 779, "quartiles_cm⁻¹": [230, 1030, 1030]}, {"axis": "-1.00 -0.03 0.05", "force_constant_eV/Å²": 17.0, "own_wavenumber_cm⁻¹": 574, "quartiles_cm⁻¹": [500, 610, 650]}, {"axis": "0.00 0.82 0.57", "force_constant_eV/Å²": 8.5, "own_wavenumber_cm⁻¹": 406, "quartiles_cm⁻¹": [330, 410, 480]}]}], "bonds_by_method_Å": {"N#1–N#2": {"r²SCAN": 1.408, "HSE06": 1.393, "PBEsol": 1.401, "RPBE": 1.42}}, "host_crystal": {"primitive_cell_Å": ["-2.6844 1.5498 4.3704", "-2.6844 -1.5498 -4.3704", "0.0000 -3.0997 4.3704"], "supercell_matrices": {"80 sites": [[0, 0, 2], [2, 0, 0], [0, 2, 0]]}}, "run_times": ["r²SCAN relaxation, force constants and local modes, in VASP, in the small cell (80 atoms): 10,440 s on 16 vCPUs (AMD EPYC).", "HSE06 relaxation and displacements, in VASP, in the small cell (80 atoms): 5,451 s on 32 vCPUs (AMD EPYC).", "PBEsol relaxation and displacements, in VASP, in the small cell (80 atoms): 3,191 s on 16 vCPUs (AMD EPYC).", "RPBE relaxation and displacements, in VASP, in the small cell (80 atoms): 1,829 s on 16 vCPUs (AMD EPYC).", "r²SCAN single point at another spin, in VASP, in the small cell (80 atoms): 352 s on 16 vCPUs (AMD EPYC)."]}